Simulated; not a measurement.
{"reaction": "MoH2(EtCp)2 + HI → MoH2(EtCp)I + EtCpH", "what": "Protolysis in the gas: the I of HI takes the place of EtCp on Mo, and that leaves with its H.", "abbreviations": {"EtCpH": "1-ethylcyclopentadiene, C7H10", "EtCp": "ethylcyclopentadienyl, C7H9"}, "about": "One reaction of two uncharged molecules in the gas. The first is a precursor for atomic layer or chemical vapour deposition, a fragment of one or the product of its earlier exchanges, and the other a co-reactant, etchant, by-product or radical that it may meet. Such reactions run where doses overlap, and are only analogues of those on a surface. The reaction was listed by rule, so the same pair may react faster in another way, and its molecules may never have been made. Each is taken as a monomer, though some, such as BH3 and many of Al's, dimerise. Formulas show which atoms are joined, and no multiple bonds.", "method": {"program": "PySCF 2.15.1, in Gaussian basis sets with density fitting. Elements beyond Kr have scalar-relativistic core potentials, and lighter ones no relativity.", "search": "The learned potential OrbMol-v2 searched each molecule's shapes, conformers and spins. It sought the path from random guesses with the bonds half made, and by drawing the free molecules together, and followed each saddle down on both sides. Isomers of one complex are taken to interconvert freely.", "structures": "The lowest few forms of each molecule and the lowest path's saddles were relaxed in ωB97X-D3(BJ), in def2-TZVP with def2-SVP on C and H. So were that path's intermediates, and the reactants' complex and the deepest one where the potential binds them by over 34 kJ/mol, in one whole spin. That functional also gave the harmonic vibrations (by finite differences), the dipoles, the Mayer bond orders and the Hirshfeld charges, whose free atoms are spherical, spin-restricted Hartree–Fock ones.", "energies": "Single points on those structures in def2-TZVPD, with no counterpoise correction. ωB97M-V is the main method, and each molecule has the spin that is lowest in it. Open shells are unrestricted, and so is a singlet saddle, pair's complex or molecule with a partly filled d shell, where ωB97X-D3(BJ) finds that lower. Those states were tested for stability only in that functional, from which the others start. The d⁰ molecules of Cr, Ru and Os were tested too, unless a doubt says otherwise, but are taken as open shells only where all four functionals prefer that by 8 kJ/mol or more, since exact exchange favours it. Other singlet molecules are restricted and untested. r²SCAN has no exact exchange, and usually puts barriers too low. Spin–orbit coupling is left out, but for the levels of free O, OH and halogen atoms, which are from separate first-order PBE0 runs in our DFT code.", "thermal_terms": "Ideal gases at 1 bar, of rigid rotors with unscaled harmonic vibrations, each in one conformer. The entropy of modes under about 100 cm⁻¹ is damped by Grimme's formula. All the methods share these terms.", "rates": "Transition-state theory from the free reactants over each saddle, with Eckart's tunnelling. That is in series with their meeting, as hard spheres 5 Å across, and with the products' parting, by detailed balance with such a meeting (or for a single product, with its falling apart at kT/h). They're forward rates, in the limit of high pressure, with any complex in a steady state. An error of 10 kJ/mol changes one eightfold at 300 °C. The shared entropies' error can be tenfold too, and isn't in the spread."}, "known_errors": ["Against measurements on small molecules, ωB97M-V missed three of our five marks. Its reaction enthalpies are off by 7 kJ/mol on average (8%) in 27 cases with no transition metal, which passed, and by 20 (24%) in 14 with one, which missed. Its 16 rates of abstraction are off threefold on average, which passed. Its 12 other rates are off twentyfold, and their changes between like cases by 106%, which missed. The worst are its only two of transition metals: Ti(NMe2)4 with NH3 is ten million times too slow, for no known reason, and Fe(CO)4 with H2, which changes spin, 20,000 times too fast. Its 20 activation energies are off by 7 kJ/mol (42%), which missed. In that order CCSD(T), which lacks that Ti case, is off by 6%, 16%, elevenfold, eightfold and 21%. Four more cases have no calculated rate. Nearly all the rates are of silanes and germanes, and none is of Mo, W, Ru, Rh or Ir, nor of an exchange between centres, a silylation, an addition to an oxo or a transfer of O.", "In 47 random cases with a rate, most of them small, a separate search from other random starts gave one over ten times higher in 1 (2%), by 300,000 times, and over ten times lower in 2.", "DFT refines only the potential's lowest saddle for a stage, unless that fails. "], "molecules": {"MoH2(EtCp)2": {"spin": "singlet", "reacting_bonds": ["Mo–C 2.22 Å, order 0.54; summed over that group's 5 donor atoms, 2.37"], "charges_e": ["Mo +0.35"], "dipole_D": 0.99, "symmetry_number": 1}, "HI": {"spin": "singlet", "reacting_bonds": ["H–I 1.61 Å, order 0.99"], "dipole_D": 0.51, "symmetry_number": 1}, "MoH2(EtCp)I": {"spin": "singlet", "other_spins_over_it_kJ_mol": {"triplet": {"ωB97M-V": 26.0, "PW6B95-D3(BJ)": 38.6, "PBE0-D3(BJ)": 28.8, "r²SCAN-D4": 28.4}}, "reacting_bonds": ["Mo–I 2.58 Å, order 1.05"], "charges_e": ["Mo +0.35"], "dipole_D": 3.93, "symmetry_number": 1}, "EtCpH": {"spin": "singlet", "reacting_bonds": ["H–C 1.11 Å, order 0.92"], "dipole_D": 0.76, "symmetry_number": 1}}, "reaction_enthalpy_at_298_K_kJ_mol": {"ωB97M-V": 134.2, "PW6B95-D3(BJ)": 130.2, "PBE0-D3(BJ)": 126.7, "r²SCAN-D4": 118.4, "range": "15.8 kJ/mol, 12% of their mean size", "signs": "agree"}, "of_which_zero_point_kJ_mol": 6.2, "reaction_entropy_at_298_K_J_mol_K": 63.9, "ωB97M-V_reaction_free_energy_at_1_bar_kJ_mol": {"100 °C": 110.5, "200 °C": 104.3, "300 °C": 98.4, "400 °C": 92.6}, "paths": [{"whole_spin": "singlet", "tries": 272, "path": "The lowest found. A lower one may exist.", "stages": [{"saddle_between": "the reactants' complex and the products' complex, by descents in DFT", "imaginary_mode_cm-1": "259i", "enthalpy_over_the_free_reactants_at_298_K_kJ_mol": {"ωB97M-V": 179.2, "PW6B95-D3(BJ)": 167.4, "PBE0-D3(BJ)": 157.7, "r²SCAN-D4": 156.3, "range": "22.9 kJ/mol, 14% of their mean size", "signs": "agree"}, "of_which_zero_point_kJ_mol": 0.7, "entropy_at_298_K_J_mol_K": -154.3, "parting": ["Mo–C 2.15 Å, order 0.62; summed over that group's 5 donor atoms, 1.98", "H–I 1.65 Å, order 0.81"], "forming": ["Mo–I 2.74 Å, order 0.60", "H–C 2.09 Å, order 0.10"], "charge_on_the_first_reactants_atoms_e": -0.12, "structure_Å": "Mo 0.00 0.00 0.00; C -3.86 -0.05 -1.02; H -4.91 0.22 -0.84; H -3.50 -0.63 -0.15; H -3.83 -0.71 -1.91; C -3.01 1.20 -1.22; H -3.09 1.86 -0.34; H -3.39 1.77 -2.08; C -1.54 0.93 -1.47; C -0.98 -0.22 -2.09; H -1.52 -1.11 -2.41; C 0.43 -0.02 -2.22; H 1.14 -0.72 -2.65; C 0.73 1.29 -1.71; H 1.72 1.76 -1.69; C -0.48 1.86 -1.25; H -0.60 2.87 -0.85; C 1.89 -3.66 3.60; H 1.58 -4.19 4.51; H 2.99 -3.56 3.61; H 1.63 -4.30 2.74; C 1.21 -2.30 3.50; H 0.11 -2.42 3.49; H 1.42 -1.71 4.41; C 1.60 -1.49 2.30; C 1.13 -0.11 2.07; H 0.73 0.51 2.88; C 1.88 0.43 0.95; H 2.22 1.45 0.82; C 2.29 -0.75 0.23; H 2.92 -0.72 -0.65; C 2.31 -1.87 1.19; H 2.79 -2.84 1.02; H -1.46 0.07 0.85; H -0.28 1.39 0.84; I -0.77 -2.62 0.25; H 0.65 -3.12 0.91"}], "lowest_complexes_found": [{"what": "the reactants' complex", "enthalpy_over_the_free_reactants_at_298_K_kJ_mol": {"ωB97M-V": -30.1, "PW6B95-D3(BJ)": -35.2, "PBE0-D3(BJ)": -41.8, "r²SCAN-D4": -39.0, "range": "11.7 kJ/mol, 32% of their mean size", "signs": "agree"}, "entropy_at_298_K_J_mol_K": -143.7, "parting": ["Mo–C 2.23 Å, order 0.54; summed over that group's 5 donor atoms, 2.40", "H–I 1.67 Å, order 0.83"], "forming": ["Mo–I 4.21 Å, order 0.06", "H–C 2.76 Å, order 0.00"], "charge_on_the_first_reactants_atoms_e": 0.1}]}], "rates": {"°C": [100, 200, 300, 400], "log10_rate_constant_cm3_per_molecule_and_s": {"ωB97M-V": [-39.6, -34.1, -30.5, -28.0], "PW6B95-D3(BJ)": [-37.9, -32.8, -29.5, -27.1], "PBE0-D3(BJ)": [-36.6, -31.8, -28.6, -26.3], "r²SCAN-D4": [-36.4, -31.6, -28.5, -26.2], "range": [3.2, 2.5, 2.0, 1.8]}, "ωB97M-V_log10_chance_per_collision": [-29.9, -24.5, -21.0, -18.5], "ωB97M-V_limited_at_300_°C_by": "a saddle", "ωB97M-V_tunnelling_factor_at_the_highest_saddle": [1.0, 1.0, 1.0, 1.0]}, "run_times": ["search over shapes, conformers and spins, with the learned potential OrbMol-v2 (35 atoms): 283 s on 16 vCPUs (Intel Xeon).", "ωB97X-D3(BJ) relaxations and vibrations, and single points in four functionals, in PySCF, 2 runs (20 to 35 atoms): 2,923 to 4,807 s each on 16 vCPUs (AMD EPYC).", "search over shapes, conformers and spins, with the learned potential OrbMol-v2, 3 runs (2 to 20 atoms): 7 to 183 s each on 4 vCPUs (AMD EPYC, Intel Xeon).", "ωB97X-D3(BJ) relaxations and vibrations, and single points in four functionals, in PySCF, 2 runs (2 to 17 atoms): 11 to 633 s each on 4 vCPUs (AMD EPYC).", "search for a reaction's path, with the learned potential OrbMol-v2, 2 runs (37 atoms): 4,461 to 6,261 s each on 16 vCPUs (AMD EPYC).", "ωB97X-D3(BJ) saddle search and vibrations, and single points in four functionals, in PySCF (37 atoms): 18,104 s on 16 vCPUs (AMD EPYC).", "ωB97X-D3(BJ) relaxation of a complex, its vibrations, and single points in four functionals, in PySCF (37 atoms): 9,108 s on 16 vCPUs (AMD EPYC)."]}